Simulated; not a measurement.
{"material": "P4₁32 Ta₃Al₂C(100) on Fm-3m PbTe(100)", "family": "metals on semiconductors and insulators", "design": {"substrate": "PbTe", "film": "Ta3Al2C", "fit": 1}, "method": "One abrupt interface between two stoichiometric slabs in vacuum, at 0 K, with the film strained to the substrate. Indices are on the axes of each space group's standard setting. Each crystal was relaxed beforehand in r²SCAN+rVV10 in VASP. The learned potential PET-MAD ranked its faces and endings, and with D3 chose the arrangement, and but for magnetic metals and some other magnets set the film's thinning and inner displacements and each slab's far face, which DFT holds as they are. r²SCAN+rVV10 in our DFT code (PAW, 480 eV, dipole correction) relaxed up to 6 Å on each side of the interface, and the same atoms of each slab alone, for up to three pairs of endings. The values are those of the pair with the highest work of separation less the cost of its two cuts, which is the potential's less what the bare slabs gain in DFT. Band edges are those of the unstrained bulk crystals in HSE06, plus any spin–orbit shift, lined up by the atoms' potentials in each slab's middle, and followed to the interface along any field there. The spin–orbit shifts of PbTe are HSE06's own, on that build. They're how far the whole zone's edges move, against the mean potential, when the coupling is turned on.", "check_against_measurements": {"summary": "The barriers were compared with published measurements on 249 pairs, whatever face was measured and with a pair's two barriers related by its measured gap, and were 0.45 eV off for electrons and 0.53 for holes (root mean square), with the largest misses on wide gaps. Their differences between two substrates under one metal beat predicting none, though for electrons only narrowly without the gaps of over 5 eV, but those between two metals on one substrate didn't: they were 0.44 eV off against 0.38, though 70% of those measured at 0.2 eV or more had the right sign. The works were compared with those of 62 pairs, mostly from liquid drops on ceramics or glass and then raised by 28% (the median by which the solid metals' calculated surface energies exceed their liquids' measured surface tensions), and were 0.76 J/m² too high on average, most of all on nitrides, SiC and diamond, and their differences were worse than predicting none (1.04 against 0.54 J/m²). The dipole is unchecked. Where two metals' barriers were calculated to differ by 0.65 eV or more, the measured difference was typically a third of that, so a ranking of metals is the calculation's, and may not hold in real contacts. The 25 electron barriers that were calculated at 0.6 eV or less, with 1.5 eV or more for holes, were 0.5 eV too low on average. About a fifth of the library was added after this comparison: most of its magnets, ordered alloys and semimetals, every crystal of over 24 atoms, and those with Pr, Nd or a noble gas. Eleven electron barriers with those metals, seven of them Cr's, were then 0.77 eV off, or 0.43 without Cr on BN, which was 2.2 eV too low. Three more were stopped unfinished.", "properties": {"electron barrier": {"bar": "missed, with an error in a change of substrate of 0.63 eV, against a bar of 0.40 and 1.31 for predicting no change", "least_change_taken_as_resolved": "0.65 eV"}, "hole barrier": {"bar": "missed, with an error in a change of substrate of 0.80 eV, against a bar of 0.40 and 1.71 for predicting no change", "least_change_taken_as_resolved": "0.8 eV"}}, "failed": {"a barrier's change between two metals on one substrate": "an error of 0.44 eV, against a bar of 0.40 and 0.38 for predicting no change", "work of separation": "an error in a change of 1.04 J/m², against a bar of 0.45 and 0.54 for predicting no change"}}, "known_limit": "Against measurements of liquid metals on crystals with a gap, this method's works of separation did worse than predicting no change. They are those of ideal, clean faces, and can be many times the measured ones, above all on diamond, SiC and nitrides. Our DFT code often warns that a k-mesh, which is shifted off Γ, lacks the crystal's symmetry. For 107 bulk crystals with that warning, the HSE06 gaps were within 0.1 eV of VASP's. Its effect on the slabs is untested.", "warnings": ["Nothing tests how far the two crystals would react in time, or whether this interface could be grown. Other faces, endings or oxygen contents can give very different values."], "caution": "Some of these results are doubtful; see the notes after them.", "substrate": {"formula": "PbTe", "space_group": "Fm-3m", "lattice_lengths_A": [6.508, 6.508, 6.508], "face": "(100)", "cells_in_the_ending": 1, "outer_planes_before_relaxing": "PbTe, PbTe at 3.3 Å", "on_the_relaxed_bare_face": "each element's outermost atom lies at a depth of 0.0 Å for Te and 0.2 Å for Pb", "hse06_gap_eV": 0.2, "r2scan_rvv10_gap_without_spin_orbit_coupling_eV": 1.03, "spin_orbit_coupling_included": true, "bare_ionisation_energy_eV": 4.7, "bare_electron_affinity_eV": 4.5}, "film": {"formula": "Ta3Al2C", "space_group": "P4_132", "lattice_lengths_A": [7.043, 7.043, 7.043], "face": "(100)", "cells_in_the_ending": 1, "outer_planes_before_relaxing": "TaAl, TaC at 0.6 Å, TaAl at 1.0 Å, TaAl at 1.8 Å", "on_the_relaxed_bare_face": "each element's outermost atom lies at a depth of 0.0 Å for Ta, 0.0 Å for Al and 0.4 Å for C", "note": "The lattice lengths are the unstrained crystal's, and the bare levels the strained film's.", "bare_work_function_eV": 4.15}, "fit": "2 cells of Ta₃Al₂C(100) on 5 of PbTe(100), with [01-1] along [01-3], in 105.9 Å² and 154 atoms; the film is strained by +3.3% and +3.3% in the plane and −2.1% along its normal", "values": {"electron_barrier_eV": null, "hole_barrier_eV": null, "work_of_separation_J_per_m2": 1.69, "shortest_distance_across_A": 2.47, "interface_dipole_eV": null}, "standard_errors": {"work_of_separation_J_per_m2": 0.06, "electron_barrier_eV": null, "hole_barrier_eV": null, "interface_dipole_eV": null, "shortest_distance_across_A": 0.11}, "definitions": {"electron_barrier_eV": "The substrate's conduction edge less the Fermi level.", "hole_barrier_eV": "The Fermi level less the substrate's valence edge.", "work_of_separation_J_per_m2": "The energy to part the interface into two relaxed slabs, with the film still strained.", "shortest_distance_across_A": "The shortest distance between an atom of the substrate and one of the film.", "interface_dipole_eV": "How far joining raises the film's levels against the substrate's, from where a common vacuum level puts them.", "standard_errors": "Rough allowances for tied endings, a field in a slab, charge in r²SCAN's bands or a semimetal's gap on the k-mesh. They aren't statistical, and leave out the method's own error."}, "search": ["the learned potential PET-MAD, with D3's dispersion, relaxed 48 placings of 3 pairs of endings, and has a work of separation of 1.85 J/m² for this one", "PbTe ends, before relaxing and in one cell of its face, in PbTe, PbTe at 3.3 Å", "Ta₃Al₂C ends, before relaxing and in one cell of its face, in TaAl, TaC at 0.6 Å, TaAl at 1.0 Å, TaAl at 1.8 Å", "Ta₃Al₂C is chiral, and the search may have laid it in either hand"], "other_endings": null, "bonding": "shortest distance across 2.47 Å (C–Pb, the film's atom first); contacts within 1.17 times their covalent radii and 0.7 Å of both atoms' shortest: C–Pb 0.9 per nm² at 2.47 Å, Al–Te 1.9 per nm² at 2.73–2.78 Å, Ta–Te 7.6 per nm² at 2.79–3.08 Å, Al–Pb 4.7 per nm² at 2.88–3.09 Å, Ta–Pb 8.5 per nm² at 3.06–3.57 Å", "structure": {"cell_A": [[4.602, 9.203, 0.0], [-9.203, 4.602, 0.0], [0.0, 0.0, 46.08]], "symbols": "Pb Te Pb Te Pb Te Pb Te Pb Te Pb Te Pb Te Pb Te Pb Te Pb Te Pb Te Pb Te Pb Te Pb Te Pb Te Pb Te Pb Te Pb Te Pb Te Pb Te Pb Te Pb Te Pb Te Pb Te Pb Te Pb Te Pb Te Pb Te Pb Te Pb Te Pb Te Pb Te Pb Te Pb Te Pb Te Ta Al Ta C Al Ta Ta Al Ta C Al Ta Ta Al Ta C Al Ta Ta Al Ta C Al Ta Ta Al Ta C Al Ta Ta Al Ta C Al Ta Ta Al Ta C Al Ta Ta Al Ta C Al Ta Ta Al Ta C Al Ta Ta Al Ta C Al Ta Ta Al Ta C Al Ta Ta Al Ta C Al Ta Ta Al Ta C Al Ta Ta Al Ta C Al Ta", "substrate_atoms": 70, "positions_from_the_learned_potential_A": [[-4.61, 4.61, 6.7], [-2.31, 6.9, 6.55], [-2.3, 6.9, 9.67], [-4.6, 4.6, 9.77], [-4.6, 4.6, 13.06], [-2.3, 6.9, 13.06], [-2.3, 6.9, 16.32], [-4.6, 4.6, 16.32], [-4.6, 4.6, 19.57], [-2.3, 6.9, 19.57], [-2.29, 6.94, 22.78], [-4.61, 4.58, 22.79], [-5.59, 5.7, 26.65], [-2.91, 7.47, 26.12], [-4.61, 9.21, 6.7], [-2.31, 11.51, 6.55], [-2.3, 11.5, 9.67], [-4.6, 9.2, 9.77], [-4.6, 9.2, 13.06], [-2.3, 11.5, 13.06], [-2.3, 11.5, 16.32], [-4.6, 9.2, 16.32], [-4.6, 9.2, 19.57], [-2.3, 11.5, 19.57], [-2.27, 11.53, 22.71], [-4.64, 9.21, 22.73], [-4.87, 10.0, 26.15], [-2.98, 12.37, 26.3], [-0.01, 0.01, 6.7], [-6.91, 6.9, 6.55], [-6.9, 6.9, 9.67], [-4.6, 13.8, 9.77], [0.0, 0.0, 13.06], [-6.9, 6.9, 13.06], [-6.9, 6.9, 16.32], [0.0, 0.0, 16.32], [0.0, 0.0, 19.57], [-6.9, 6.9, 19.57], [-6.92, 6.95, 22.67], [-4.58, 13.77, 22.57], [0.05, 1.2, 25.76], [1.73, 4.03, 26.97], [-0.01, 4.61, 6.7], [2.3, 6.9, 6.55], [2.3, 6.9, 9.67], [-0.0, 4.6, 9.77], [0.0, 4.6, 13.06], [2.3, 6.9, 13.06], [2.3, 6.9, 16.32], [0.0, 4.6, 16.32], [0.0, 4.6, 19.57], [2.3, 6.9, 19.57], [2.27, 6.93, 22.72], [-0.01, 4.58, 22.77], [0.15, 7.53, 27.38], [2.61, 8.14, 25.72], [-0.01, 9.21, 6.7], [-2.31, 2.3, 6.55], [-2.3, 2.3, 9.67], [-0.0, 9.2, 9.77], [0.0, 9.2, 13.06], [-2.3, 2.3, 13.06], [-2.3, 2.3, 16.32], [0.0, 9.2, 16.32], [0.0, 9.2, 19.57], [-2.3, 2.3, 19.57], [-2.35, 2.34, 22.68], [-0.02, 9.19, 22.74], [-4.5, 2.58, 26.98], [-1.65, 3.89, 26.69], [-0.07, 0.42, 39.53], [2.61, 7.42, 39.46], [-6.58, 3.42, 38.87], [-1.59, 1.67, 39.1], [-6.75, 6.31, 38.92], [-3.49, 2.38, 38.56], [-0.13, 2.89, 37.99], [-4.52, 11.87, 37.85], [2.82, 9.57, 37.33], [1.34, 4.55, 37.53], [-8.04, 4.96, 37.04], [1.91, 6.68, 36.84], [-6.82, 7.72, 36.3], [-2.42, 3.0, 36.07], [-0.08, 4.81, 35.72], [1.77, 8.6, 35.71], [-0.15, 1.86, 35.34], [3.93, 8.04, 35.11], [-6.63, 5.22, 34.54], [-4.43, 3.14, 34.35], [2.01, 10.0, 33.98], [-3.36, 12.68, 33.98], [1.34, 3.17, 33.62], [-1.64, 3.68, 33.42], [0.13, 0.45, 32.84], [2.63, 7.43, 32.63], [-2.0, 12.5, 32.26], [-1.6, 1.83, 32.26], [-6.54, 6.25, 31.89], [-3.77, 2.32, 31.74], [0.01, 2.88, 31.08], [-4.58, 11.91, 30.93], [2.82, 9.63, 30.62], [1.38, 4.61, 30.43], [-7.97, 4.89, 30.12], [1.87, 6.78, 30.0], [-6.69, 7.46, 29.37], [-2.52, 3.01, 29.3], [-0.14, 4.83, 28.99], [1.91, 8.7, 28.88], [-0.18, 1.78, 28.57], [3.87, 8.14, 28.3], [-2.38, 7.32, 39.53], [-4.29, 5.12, 39.46], [0.32, 5.72, 38.87], [-3.89, 8.57, 39.1], [0.15, 8.61, 38.92], [-5.79, 9.29, 38.56], [-2.43, 9.8, 37.99], [-2.21, 4.97, 37.85], [-4.08, 7.27, 37.33], [-0.96, 11.46, 37.53], [-1.14, 7.26, 37.04], [-5.0, 4.38, 36.84], [0.08, 10.02, 36.3], [-4.72, 9.9, 36.07], [-2.39, 11.71, 35.72], [-5.14, 6.3, 35.71], [-2.45, 8.76, 35.34], [-2.98, 5.74, 35.11], [0.27, 7.52, 34.54], [2.47, 5.45, 34.35], [-4.89, 7.7, 33.98], [-1.06, 5.78, 33.98], [-0.96, 10.07, 33.62], [-3.95, 10.58, 33.44], [-2.16, 7.35, 32.84], [-4.27, 5.12, 32.62], [0.31, 5.61, 32.24], [-3.91, 8.71, 32.29], [0.36, 8.56, 31.89], [-6.04, 9.24, 31.66], [-2.38, 9.79, 31.13], [-2.26, 4.99, 30.94], [-4.06, 7.31, 30.62], [-1.0, 11.47, 30.54], [-1.16, 7.22, 30.15], [-5.03, 4.37, 29.94], [0.19, 9.92, 29.39], [-4.81, 10.01, 29.2], [-2.48, 11.71, 29.0], [-4.94, 6.36, 28.88], [-2.45, 8.84, 28.49], [-2.98, 5.75, 28.38]], "relaxed_positions_A": [[-4.61, 4.61, 6.7], [-2.31, 6.9, 6.55], [-2.3, 6.9, 9.67], [-4.6, 4.6, 9.77], [-4.6, 4.6, 13.06], [-2.3, 6.9, 13.06], [-2.3, 6.9, 16.32], [-4.6, 4.6, 16.32], [-4.6, 4.6, 19.57], [-2.3, 6.9, 19.57], [-2.28, 6.93, 22.73], [-4.6, 4.61, 22.85], [-5.5, 5.73, 26.54], [-2.92, 7.58, 26.1], [-4.61, 9.21, 6.7], [-2.31, 11.51, 6.55], [-2.3, 11.5, 9.67], [-4.6, 9.2, 9.77], [-4.6, 9.2, 13.06], [-2.3, 11.5, 13.06], [-2.3, 11.5, 16.32], [-4.6, 9.2, 16.32], [-4.6, 9.2, 19.57], [-2.3, 11.5, 19.57], [-2.26, 11.53, 22.71], [-4.64, 9.21, 22.76], [-4.99, 10.1, 26.11], [-2.99, 12.4, 26.34], [-0.01, 0.01, 6.7], [-6.91, 6.9, 6.55], [-6.9, 6.9, 9.67], [-4.6, 13.8, 9.77], [0.0, 0.0, 13.06], [-6.9, 6.9, 13.06], [-6.9, 6.9, 16.32], [0.0, 0.0, 16.32], [0.0, 0.0, 19.57], [-6.9, 6.9, 19.57], [-6.92, 6.94, 22.66], [-4.57, 13.78, 22.59], [0.02, 1.22, 25.75], [1.73, 3.93, 26.93], [-0.01, 4.61, 6.7], [2.3, 6.9, 6.55], [2.3, 6.9, 9.67], [-0.0, 4.6, 9.77], [0.0, 4.6, 13.06], [2.3, 6.9, 13.06], [2.3, 6.9, 16.32], [0.0, 4.6, 16.32], [0.0, 4.6, 19.57], [2.3, 6.9, 19.57], [2.27, 6.93, 22.73], [-0.02, 4.6, 22.82], [0.14, 7.45, 27.44], [2.51, 8.22, 25.72], [-0.01, 9.21, 6.7], [-2.31, 2.3, 6.55], [-2.3, 2.3, 9.67], [-0.0, 9.2, 9.77], [0.0, 9.2, 13.06], [-2.3, 2.3, 13.06], [-2.3, 2.3, 16.32], [0.0, 9.2, 16.32], [0.0, 9.2, 19.57], [-2.3, 2.3, 19.57], [-2.34, 2.32, 22.68], [-0.03, 9.22, 22.76], [-4.58, 2.5, 26.95], [-1.71, 3.86, 26.73], [-0.07, 0.4, 39.54], [2.62, 7.4, 39.47], [-6.58, 3.41, 38.89], [-1.58, 1.66, 39.11], [-6.74, 6.29, 38.93], [-3.48, 2.37, 38.57], [-0.12, 2.88, 38.01], [-4.51, 11.86, 37.86], [2.83, 9.56, 37.34], [1.35, 4.54, 37.54], [-8.03, 4.94, 37.06], [1.92, 6.67, 36.85], [-6.81, 7.71, 36.32], [-2.41, 2.98, 36.08], [-0.08, 4.8, 35.73], [1.78, 8.59, 35.72], [-0.14, 1.84, 35.35], [3.93, 8.03, 35.12], [-6.62, 5.21, 34.56], [-4.42, 3.13, 34.36], [2.02, 9.99, 34.0], [-3.36, 12.67, 34.0], [1.35, 3.16, 33.63], [-1.64, 3.67, 33.44], [0.14, 0.44, 32.84], [2.65, 7.42, 32.63], [-1.99, 12.49, 32.27], [-1.61, 1.84, 32.26], [-6.53, 6.25, 31.9], [-3.77, 2.3, 31.71], [0.0, 2.87, 31.08], [-4.57, 11.89, 30.92], [2.86, 9.62, 30.64], [1.39, 4.6, 30.43], [-7.97, 4.9, 30.14], [1.87, 6.75, 30.01], [-6.69, 7.43, 29.37], [-2.56, 3.0, 29.23], [-0.11, 4.82, 28.98], [1.94, 8.72, 28.88], [-0.2, 1.76, 28.57], [3.86, 8.13, 28.29], [-2.37, 7.31, 39.54], [-4.29, 5.1, 39.47], [0.33, 5.71, 38.89], [-3.88, 8.56, 39.11], [0.16, 8.59, 38.93], [-5.78, 9.27, 38.57], [-2.42, 9.78, 38.01], [-2.21, 4.95, 37.86], [-4.08, 7.26, 37.34], [-0.95, 11.44, 37.54], [-1.13, 7.25, 37.06], [-4.99, 4.37, 36.85], [0.09, 10.01, 36.32], [-4.71, 9.89, 36.08], [-2.38, 11.7, 35.73], [-5.13, 6.29, 35.72], [-2.44, 8.75, 35.35], [-2.97, 5.73, 35.12], [0.28, 7.51, 34.56], [2.48, 5.43, 34.36], [-4.88, 7.69, 34.0], [-1.05, 5.77, 34.0], [-0.95, 10.06, 33.63], [-3.94, 10.57, 33.44], [-2.16, 7.32, 32.84], [-4.26, 5.11, 32.61], [0.31, 5.58, 32.25], [-3.9, 8.71, 32.27], [0.38, 8.55, 31.9], [-6.04, 9.2, 31.65], [-2.34, 9.78, 31.14], [-2.25, 4.98, 30.93], [-4.03, 7.3, 30.6], [-0.98, 11.48, 30.51], [-1.13, 7.23, 30.15], [-5.06, 4.4, 29.93], [0.19, 9.85, 29.4], [-4.81, 9.99, 29.15], [-2.46, 11.72, 29.03], [-4.94, 6.4, 28.85], [-2.41, 8.85, 28.47], [-2.97, 5.8, 28.38]], "largest_force_eV_per_A": 0.043}, "notes_on_the_results": {"warnings": ["Spin–orbit coupling may close or invert PbTe's gap, so its edges may be out by a few tenths of an eV.", "The joined cell has rearranged, moving an atom of Pb in PbTe by 3.2 Å, and another search could end elsewhere.", "The crystals have begun to react or mix, and the values include that. These atoms have lost at least half of their shortest bonds to their own crystal, and are bonded to the other: 1 Pb of PbTe (from Te to Ta).", "The comparison with measurements had no search of the whole zone, and took every spin–orbit shift from r²SCAN, so it doesn't test how the edges of PbTe are found here.", "Another pair of endings ties with the first, in this ranking or in the potential's alone, so its values could have come first."], "why_null": "Values of electron_barrier_eV, hole_barrier_eV, interface_dipole_eV and other_endings that aren't known to be sound are left out."}, "run_times": ["structure search with the learned potential PET-MAD and D3 (154 atoms): 273 s on 16 vCPUs (Intel Xeon).", "r²SCAN+rVV10 potentials and edges of a bulk crystal in our DFT code (2 atoms): 8 s on 16 vCPUs (Intel Xeon).", "HSE06 band edges of a bulk crystal in our DFT code (2 atoms): 7 s on 16 vCPUs (AMD EPYC).", "r²SCAN+rVV10 relaxation of a slab in our DFT code, 7 runs (70 to 154 atoms): 26 to 1,229 s each on 16 vCPUs (AMD EPYC, Intel Xeon).", "r²SCAN+rVV10 single point of a slab in our DFT code, 3 runs (154 atoms): 228 to 357 s each on 60 vCPUs (AMD EPYC, Intel Xeon).", "r²SCAN+rVV10 single point of a slab in our DFT code, 4 runs (70 to 84 atoms): 62 to 139 s each on 16 vCPUs (AMD EPYC, Intel Xeon).", "HSE06 band edges of PbTe, at listed points and over the zone, in our DFT code (2 atoms): 8 s on 16 vCPUs (AMD EPYC).", "HSE06 band edges of PbTe over the zone, without and with spin–orbit coupling, each started from r²SCAN, in our DFT code (2 atoms): 23 s on 16 vCPUs (Intel Xeon)."]}